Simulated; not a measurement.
{"series": "Adsorption of the radicals CH3, NH2, OH and F on amorphous Al₂O₃ with 7.2 OH per nm²", "what_changes": "the element", "about": "These values are gathered from the members' own records, and the series may have further members that aren't given here. A pair of members is compared in the methods that have both. The methods disagree on it if two put it in opposite orders, each by more than any stated margin, and it's otherwise too close to tell if one is within that margin. Signs are counted likewise. A percentage is null where the mean size is within the margin. Agreement between methods doesn't show that they're right.", "quantities": [{"quantity": "adsorption energy, in eV", "methods_and_checks": ["Plane-wave PAW DFT, with one adsorbate in a periodic slab's cell. A learned potential proposed the poses, r²SCAN+rVV10 relaxed the best, and the other functionals took its lowest structure, which they relaxed again on metals and left as it was elsewhere, so another form may be lower in them. Each value is for the lowest structure found in which the adsorbate stays whole, counted from the clean slab and the free adsorbate, and is negative for binding. A member that reacted in every start, or in effect in its lowest structure, is missing. Reactions weren't searched for and no barrier was calculated, so a member with no remark on a lower product may be only metastable too. Members can also differ in their cell, as each one's coverage shows, and unlike surfaces in their slab's thickness and in how fully they're ended."], "members": [{"member": "CH3", "note": "0.9 per nm²; C partly bonded to the surface's Al at 2.62 Å; counted from a metastable form of the clean slab; its class is unchecked against measurements", "r²SCAN+rVV10": -0.35, "rev-vdW-DF2": -0.33, "RPBE-D3": -0.34, "HSE06-D3": -0.34, "ωB97M-V": -0.34}, {"member": "NH2", "note": "0.9 per nm²; N bonded to the surface's Al at 2.00 Å; counted from a metastable form of the clean slab; its class is unchecked against measurements", "r²SCAN+rVV10": -1.07, "rev-vdW-DF2": -1.06, "RPBE-D3": -0.96, "HSE06-D3": -0.97, "ωB97M-V": -0.98}, {"member": "OH", "note": "0.9 per nm²; O bonded to the surface's Al at 1.88 Å; counted from a metastable form of the clean slab; the search also met a lower product of a reaction, at -1.53 eV in r²SCAN+rVV10; its class is unchecked against measurements", "r²SCAN+rVV10": -1.1, "rev-vdW-DF2": -1.29, "RPBE-D3": -1.09, "HSE06-D3": -0.78, "ωB97M-V": -0.7}, {"member": "F", "note": "0.9 per nm²; F bonded to the surface's Al at 1.67 Å, with 1 Al–O and 1 O–H bonds of the slab opened; counted from a metastable form of the clean slab; its class is unchecked against measurements", "r²SCAN+rVV10": -2.59, "rev-vdW-DF2": -2.76, "RPBE-D3": -2.52, "HSE06-D3": -2.22, "ωB97M-V": -2.16}], "agreement": {"margin": 0.05, "all methods": {"on_each_member's_sign": {"agree": 4, "disagree": 0}, "on_each_pair's_order": {"agree": 5, "disagree": 1}}, "rev-vdW-DF2 against r²SCAN+rVV10": {"on_each_member's_sign": {"agree": 4, "disagree": 0}, "on_each_pair's_order": {"agree": 5, "disagree": 0, "too_close_to_tell": 1}, "mean_difference": -0.0825, "mean_absolute_difference_as_percent_of_the_mean_size": 7.6, "mean_absolute_difference_in_changes_between_members_as_percent_of_their_mean_size": 12.0}, "RPBE-D3 against r²SCAN+rVV10": {"on_each_member's_sign": {"agree": 4, "disagree": 0}, "on_each_pair's_order": {"agree": 5, "disagree": 0, "too_close_to_tell": 1}, "mean_difference": 0.05, "mean_absolute_difference_as_percent_of_the_mean_size": 3.9, "mean_absolute_difference_in_changes_between_members_as_percent_of_their_mean_size": 5.3}, "HSE06-D3 against r²SCAN+rVV10": {"on_each_member's_sign": {"agree": 4, "disagree": 0}, "on_each_pair's_order": {"agree": 5, "disagree": 0, "too_close_to_tell": 1}, "mean_difference": 0.2, "mean_absolute_difference_as_percent_of_the_mean_size": 15.7, "mean_absolute_difference_in_changes_between_members_as_percent_of_their_mean_size": 19.3}, "ωB97M-V against r²SCAN+rVV10": {"on_each_member's_sign": {"agree": 4, "disagree": 0}, "on_each_pair's_order": {"agree": 5, "disagree": 0, "too_close_to_tell": 1}, "mean_difference": 0.232, "mean_absolute_difference_as_percent_of_the_mean_size": 18.2, "mean_absolute_difference_in_changes_between_members_as_percent_of_their_mean_size": 23.3}}}]}